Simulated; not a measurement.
{"title": "Fe dissolved in ordered Ti₂CN", "series": ["Fe in conducting nitrides, between the sites", "Fe in conducting nitrides, on a metal's site", "Fe in conducting nitrides, on a non-metal's site", "Guests in ordered Ti₂CN, between the sites", "Guests in ordered Ti₂CN, on the C site", "Guests in ordered Ti₂CN, on the N site", "Guests in ordered Ti₂CN, on the Ti site"], "method": "Plane-wave PAW DFT in our DFT code, in a neutral periodic cell of the ideal crystal, of fixed size, at 0 K, with no zero-point energy or spin–orbit coupling. The learned potential PET-OMat-S 1.0 proposed starting structures, and gives none of the values. r²SCAN relaxed them with quicker settings: a 2×2×2 k-mesh, a smearing of 0.2 eV, coarser grids, larger cores for a host's late metals, and plane waves that fade out around 390 eV. r²SCAN's energies are single points at those structures, on a 6×6×6 mesh (interpolated from a coarser one) with that cutoff at 510 eV and a search for lower electronic and magnetic states, and are extrapolated from a smearing of 0.1 eV to none. PBEsol, RPBE and optB86b-vdW gave single points on the coarse mesh, with spin only where r²SCAN has moments and with those structures stretched to each one's own lattice, and take r²SCAN's correction for the mesh.", "definitions": "A solution energy is that of putting one guest atom in the crystal, and is positive where that costs energy. The guest comes from body-centred cubic Fe, whose atoms' moments, in μB, are 2.6 in r²SCAN, 2.1 in PBEsol, 2.2 in RPBE and 2.1 in optB86b-vdW. A removed host atom joins its own pure element (hexagonal close-packed Ti; diamond; N₂ gas), so energies for different sites aren't for one equilibrium. A relaxation volume is by how much the defect would swell the crystal at a fixed shape (which the bulk modulus also assumes), from the cell's pressure. The strain energy is roughly what that swelling would take off the solution energy, and hasn't been taken off.", "known_errors": "These solution energies haven't been checked against measurements. In tests, a final mesh 1.6 times as dense moved 9 solution energies by 0.03 eV on average (0.9% of their size, and 0.06 eV at most). Cells of twice the size moved 15 solution energies by 0.05 eV on average (1.4% of their size, and 0.19 eV at most). VASP in our DFT code's place moved 9 solution energies by 0.01 eV on average (0.3% of their size, and 0.03 eV at most).", "host": {"name": "ordered Ti₂CN", "structure": "rock salt with C and N in the γ-LiFeO₂ order, as a model of the random alloy", "space_group": "I4_1/amd (141)", "r²SCAN lattice constants, Å": [4.272, 4.272, 8.582], "r²SCAN bulk modulus, GPa": 280, "supercell": "128 sites, at least 12.08 Å from their images", "formation energy, eV per atom": {"r²SCAN": -1.54, "PBEsol": -1.47, "RPBE": -1.24, "optB86b-vdW": -1.49}, "r²SCAN mean Bader charges, e": {"Ti": 1.83, "C": -1.9, "N": -1.76}}, "sites": {"on the Ti site": {"solution energy, eV": {"against pure Ti": {"r²SCAN": 4.05, "PBEsol": 4.19, "RPBE": 3.89, "optB86b-vdW": 4.12}}, "agreement": "r²SCAN, PBEsol, RPBE and optB86b-vdW put it from 3.89 to 4.19 eV, a spread of 7% of r²SCAN's value.", "in r²SCAN": {"guest's nearest atoms' distances, Å": {"C": [2.05, 2.14, 2.14], "N": [2.2, 2.2, 2.32]}, "guest's Bader charge, e": 1.21, "guest's Bader volume, Å³": 8.6, "guest's moment, μB": 3.27, "relaxation volume, Å³": -0.2, "guest's moment in the other methods, μB": {"PBEsol": 2.1, "RPBE": 2.73, "optB86b-vdW": 2.26}, "those distances in the perfect crystal, Å": {"C": [2.12, 2.14, 2.14], "N": [2.14, 2.14, 2.17]}, "guest's distance from the site, Å": 0.11, "largest move of a host atom, Å": 0.06, "strain energy of the fixed cell, eV": 0.0, "atoms around the guest (x y z from it, Å)": "C 0.00 0.00 2.05; C 0.00 2.14 -0.13; C 0.00 -2.14 -0.13; N -2.19 0.00 -0.13; N 2.19 0.00 -0.13; N 0.00 0.00 -2.32; Ti 0.00 2.12 1.97; Ti 0.00 -2.12 1.97; Ti -2.14 0.00 2.03; Ti 2.14 0.00 2.03; Ti -2.13 2.11 -0.15; Ti 2.13 2.11 -0.15; Ti -2.13 -2.11 -0.15; Ti 2.13 -2.11 -0.15; Ti 0.00 2.11 -2.24; Ti 0.00 -2.11 -2.24; Ti -2.12 0.00 -2.29; Ti 2.12 0.00 -2.29"}}, "on the C site": {"solution energy, eV": {"against pure C": {"r²SCAN": 5.91, "PBEsol": 4.93, "RPBE": 5.05, "optB86b-vdW": 4.91}}, "agreement": "r²SCAN, PBEsol, RPBE and optB86b-vdW put it from 4.91 to 5.91 eV, a spread of 17% of r²SCAN's value.", "in r²SCAN": {"guest's nearest atoms' distances, Å": {"Ti": [2.22, 2.22, 2.22, 2.22, 2.24, 2.24]}, "guest's Bader charge, e": -1.2, "guest's Bader volume, Å³": 14.4, "guest's moment, μB": 0.0, "relaxation volume, Å³": 7.4, "those distances in the perfect crystal, Å": {"Ti": [2.12, 2.12, 2.14, 2.14, 2.14, 2.14]}, "guest's distance from the site, Å": 0.0, "largest move of a host atom, Å": 0.12, "strain energy of the fixed cell, eV": 0.04, "atoms around the guest (x y z from it, Å)": "Ti 0.00 -2.22 0.00; Ti 0.00 2.22 0.00; Ti 2.22 0.00 0.00; Ti -2.22 0.00 0.00; Ti 0.00 0.00 2.24; Ti 0.00 0.00 -2.24; C 0.00 -2.15 2.16; C 0.00 2.15 2.16; C 2.15 0.00 -2.17; C -2.15 0.00 -2.17; N 2.16 -2.16 0.00; N -2.16 -2.16 0.00; N 2.16 2.16 0.00; N -2.16 2.16 0.00; N 0.00 -2.16 -2.17; N 0.00 2.16 -2.17; N 2.16 0.00 2.17; N -2.16 0.00 2.17"}}, "on the N site": {"solution energy, eV": {"against pure N": {"r²SCAN": 7.49, "PBEsol": 6.68, "RPBE": 6.01, "optB86b-vdW": 6.74}}, "agreement": "r²SCAN, PBEsol, RPBE and optB86b-vdW put it from 6.01 to 7.49 eV, a spread of 20% of r²SCAN's value.", "in r²SCAN": {"guest's nearest atoms' distances, Å": {"Ti": [2.05, 2.11, 2.12, 2.63], "C": [2.15, 2.16], "N": [2.32]}, "guest's Bader charge, e": -0.63, "guest's Bader volume, Å³": 13.6, "guest's moment, μB": 0.0, "relaxation volume, Å³": 10.7, "those distances in the perfect crystal, Å": {"Ti": [2.14, 2.14, 2.14, 2.14, 2.17, 2.17]}, "guest's distance from the site, Å": 1.03, "largest move of a host atom, Å": 0.4, "strain energy of the fixed cell, eV": 0.08, "atoms around the guest (x y z from it, Å)": "Ti -0.70 1.77 0.74; Ti -0.70 -0.78 -1.83; Ti 1.86 -0.78 0.66; C 1.52 1.41 0.57; C -0.57 1.41 -1.53; N 1.56 -0.69 -1.57; Ti 1.56 1.45 -1.55; Ti -0.54 -0.65 2.73; Ti -2.75 -0.64 0.56; Ti -0.55 -2.86 0.53; C -2.74 1.51 0.58; N -0.58 1.51 2.75; C 1.61 -0.68 2.73; N -2.73 -0.68 -1.63; C 1.60 -2.83 0.57; C -0.57 -2.83 -1.62; Ti -2.68 1.48 -1.55; Ti 1.58 1.46 2.67"}}, "added, as an interstitial": {"solution energy, eV": {"r²SCAN": 6.49, "PBEsol": 5.88, "RPBE": 5.81, "optB86b-vdW": 5.86}, "agreement": "r²SCAN, PBEsol, RPBE and optB86b-vdW put it from 5.81 to 6.49 eV, a spread of 10% of r²SCAN's value.", "in r²SCAN": {"form": "The guest lies off the sites, 1.83 Å from the nearest.", "guest's nearest atoms' distances, Å": {"C": [1.91, 1.91], "N": [1.91, 1.91], "Ti": [2.17, 2.17, 2.2, 2.2]}, "guest's Bader charge, e": 0.49, "guest's Bader volume, Å³": 7.8, "guest's moment, μB": 1.5, "relaxation volume, Å³": 17.3, "guest's moment in the other methods, μB": {"PBEsol": 0.0, "RPBE": 0.66, "optB86b-vdW": 0.0}, "atoms around the guest (x y z from it, Å)": "C 1.08 1.12 -1.09; C -1.09 1.12 1.09; N 1.12 -1.07 1.11; N -1.12 -1.07 -1.11; Ti 1.30 -1.19 -1.27; Ti -1.30 -1.19 1.27; Ti 1.22 1.33 1.25; Ti -1.22 1.33 -1.25", "strain energy of the fixed cell, eV": 0.21}}}, "run_times": ["r²SCAN relaxation of the perfect supercell, in our DFT code (128 atoms): 63 s on 16 vCPUs (AMD EPYC).", "r²SCAN single points at the full cutoff, on the fine mesh with a search for lower electronic states, and on the coarse mesh, in our DFT code (128 atoms): 909 s on 16 vCPUs (AMD EPYC).", "single points in PBEsol, RPBE, optB86b-vdW, in our DFT code (128 atoms): 143 s on 8 vCPUs (AMD EPYC).", "relaxations of a reference crystal or molecule in each functional, in our DFT code, 10 runs (2 to 8 atoms): 5 to 119 s each on 8 vCPUs (AMD EPYC).", "a search for single sites' forms with the learned potential PET-OMat-S 1.0, which only proposes structures, 3 runs (128 atoms): 48 to 87 s each on 4 vCPUs (Intel Xeon).", "r²SCAN relaxations of one site, in our DFT code, 3 runs (128 atoms): 513 to 1,081 s each on 8 vCPUs (AMD EPYC 9755, Intel Xeon 6975P-C).", "r²SCAN single points at the full cutoff, on the fine mesh with a search for lower electronic states, and on the coarse mesh, in our DFT code, 8 runs (128 to 129 atoms): 30 to 53 s each on one H100.", "single points in PBEsol, RPBE, optB86b-vdW, in our DFT code, 4 runs (128 to 129 atoms): 12 to 73 s each on one H100.", "a search for forms and paths with the learned potential PET-OMat-S 1.0, which only proposes structures (129 atoms): 846 s on 8 vCPUs (AMD EPYC).", "a stretch of the search for the lowest path, which is many r²SCAN relaxations and elastic bands, in our DFT code (129 atoms): 354 s on one H100."]}